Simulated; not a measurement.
{"title": "A surface atom desorbs with its end groups (the surface: bare tetragonal SrTiO₃(001), TiO₂-ended; the earlier steps: 4 × HBr on one Ti; what leaves with it: Br₄; the atom: Ti)", "sort": "a surface atom desorbs with its end groups", "series": [{"series": "A surface atom desorbs with its end groups (the earlier steps: 4 × HBr on one cation; what leaves with it: Br₄)", "what_changes": "the surface and its site", "here": "bare tetragonal SrTiO₃(001), TiO₂-ended; Ti"}, {"series": "A surface atom desorbs with its end groups (the surface: bare tetragonal SrTiO₃(001), TiO₂-ended; the earlier steps: 4 × HX on one Ti; what leaves with it: X₄; the atom: Ti)", "what_changes": "the halogen X", "here": "Br"}], "method": "The structures were to be converged with r²SCAN+rVV10 on a slab, in the DFT code, after any search for them with a learned potential.", "no_result": "The step wasn't searched, since the product of the earlier step *TiBr + *O + HBr(g) → *TiBr–Br + *O–H rearranged as it relaxed. ", "run_times": ["search for the lowest product with the learned potential PET-MAD and D3(BJ), 3 runs (106 to 108 atoms): 444 to 697 s each on 16 vCPUs (AMD EPYC, Intel Xeon).", "r²SCAN+rVV10 relaxation, with the learned potential PET-MAD choosing the steps, 7 runs (104 to 108 atoms): 68 to 199 s each on 16 vCPUs (AMD EPYC, Intel Xeon).", "r²SCAN+rVV10 single point, with a search for lower electronic states, 7 runs (104 to 108 atoms): 206 to 407 s each on 16 vCPUs (AMD EPYC, Intel Xeon).", "r²SCAN+rVV10 relaxation of a molecule in the DFT code, with the learned potential PET-MAD choosing the steps (2 atoms): 13 s on 8 vCPUs (AMD EPYC).", "r²SCAN+rVV10 single point of a molecule in the DFT code, with a search for lower electronic states (2 atoms): 16 s on 8 vCPUs (AMD EPYC)."]}